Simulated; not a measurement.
{"formula": "Hf3Se4", "space_group": "P6_3/m", "property": "Bader charges", "method": {"name": "r²SCAN, with Bader's analysis of the density", "program": "our DFT code", "known_error": "In our tests on over 100 crystals, our DFT code's and VASP's mean charges of an element differed by 0.01 e in the median, and by about 0.3 e at most, in perchlorates, where our DFT code's match a calculation with all the electrons."}, "notes": ["Sites are numbered by element in the order of the structure's list, and are given only where an element's atoms differ by 0.05 e or more.", "A Bader charge is not an oxidation state: in a salt it's usually smaller, and in an alloy it also counts how the atoms share the space.", "Our own script averages the atoms' charges, and gives any maximum of the density on a bond between two like atoms of a non-metal or metalloid to those atoms.", "Electrons between the atoms, as in an electride, count as an atom's unless the density has a maximum there.", "The values leave out spin–orbit coupling."], "caution": "The crystal's structure or ground state is in some doubt; see the notes after the results.", "structure": {"cell": {"a": 10.305, "c": 3.704}, "sites": [["Hf", "6h", 0.4882, 0.1289, 0.25], ["Se", "2c", "1/3", "2/3", 0.25], ["Se", "6h", 0.3494, 0.2978, 0.25]], "relaxed_in": "r²SCAN", "starting_structure": "a guess, made by putting other elements into another crystal's structure, and relaxing or resizing it with learned potentials"}, "values": {"mean_charges_e": {"Hf": 1.68, "Se": -1.26}, "charges_of_unlike_sites_e": {"Se1": -1.42, "Se2": -1.2}, "mean_basin_volumes_Å3": {"Hf": 14.3, "Se": 29.0}}, "ground_state": {"method": "r²SCAN", "program": "our DFT code", "energy_above_hull_meV_per_atom": 43, "magnetic_order": "none"}, "notes_on_the_results": {"notes": ["The basins leave out 7% of the cell, where the density is under 0.001 electrons per bohr³.", "The remaining notes are on the crystal's structure and ground state.", "Learned potentials relaxed some other structures of this formula and put them higher, and DFT didn't calculate them, so one may still be lower."]}, "run_times": {"this_property": ["Our DFT code, r²SCAN single point with Bader charges (14 atoms, 325 k-points): 21 s on 16 vCPUs (AMD EPYC)."]}}